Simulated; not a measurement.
{"formula": "Ni12AgSb3", "space_group": "P4/mmm", "property": "plasma frequency and Fermi velocity", "method": {"name": "r²SCAN", "program": "The DFT code and BoltzTraP2 26.3.1", "known_error": "In our tests on 28 metals, its plasma frequencies missed the measured ones by 13% in the median and were mostly too high, most of all in the magnets Fe and FeSn, at 1.7 and 2.6 times the measured."}, "notes": ["BoltzTraP2 interpolated the bands from 670 irreducible k-points. The sums over the Fermi surface are at 300 K, without spin–orbit coupling. The plasma frequency is Drude's, unscreened. All electrons are taken to have one mean free path λ, which isn't calculated. Correlations that make electrons heavier are left out.", "These are the figures of the magnetic order that is given, and can change much with that order.", "The remaining notes are on the crystal's structure and ground state.", "r²SCAN can give a metal moments that are too large, or that the real one lacks, and can choose the wrong order."], "caution": "The crystal's structure or ground state is in some doubt; see the notes after the results.", "structure": {"cell": {"a": 3.691, "c": 14.64}, "sites": [["Ni", "1a", 0, 0, 0], ["Ni", "1b", 0, 0, 0.5], ["Ni", "2g", 0, 0, 0.2537], ["Ni", "4i", 0, 0.5, 0.1238], ["Ni", "4i", 0, 0.5, 0.3748], ["Ag", "1c", 0.5, 0.5, 0], ["Sb", "1d", 0.5, 0.5, 0.5], ["Sb", "2h", 0.5, 0.5, 0.2446]], "relaxed_in": "r²SCAN", "starting_structure": "a guess, made by putting other elements into a known structure and scaling its cell"}, "values": {"plasma_frequency_eV": 2.26, "rms_fermi_velocity_1e5_m_per_s": 2.27, "resistivity_times_mean_free_path_1e-16_ohm_m2": 25.4, "lowest_plasma_frequency_eV": 1.76, "highest_plasma_frequency_eV": 2.47, "resistivity_times_mean_free_path_along_best_axis_1e-16_ohm_m2": 20.4, "resistivity_times_mean_free_path_along_worst_axis_1e-16_ohm_m2": 50.7, "spin_polarisation_of_current_percent": 36}, "ground_state": {"method": "r²SCAN", "program": "dft", "energy_above_hull_meV_per_atom": 84, "magnetic_order": "ferromagnetic", "kind_of_order_is_decided_in_this_method": false}, "notes_on_the_results": {"notes": ["The plasma frequency is 2.47 eV in the ab plane and 1.76 along c, with a root mean square of 2.26.", "The resistivity times λ is 20.4 × 10⁻¹⁶ Ω m² in the ab plane and 50.7 along c, with a harmonic mean of 25.4.", "The mean plasma frequency is 1.86 eV for the majority spin and 1.27 eV for the minority spin, which add in squares. In these sums the two spins have 0.15 and 0.32 states per eV and atom, with root-mean-square velocities of 3.31 and 1.56 × 10⁵ m/s. With one relaxation time, the current's spin polarisation is 36%, in favour of the majority spin.", "The remaining notes are on the crystal's structure and ground state.", "The magnetic order is undecided, since the lowest states are too close to rank with confidence."]}, "run_times": {"this_property": ["r²SCAN single point with band energies, 12 runs (16 atoms, 1,296 k-points, spin-polarised): from 45 s (bands at 110 k-points) to 1.8 min (bands at 160 k-points) on 16 vCPUs, summing to 14 min.", "BoltzTraP2, band interpolation and Boltzmann transport, 4 runs (16 atoms, 25 bands): from 4 s (56 irreducible k-points) to 8 s (670 irreducible k-points) on 4 vCPUs (AMD EPYC), summing to 21 s.", "Together these used 3.8 vCPU-hours."]}}